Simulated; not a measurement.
{"material": "R-3m NaScO₂(0001) on P6₃/mmc BN(0001)", "family": "junctions of semiconductors and insulators", "design": {"substrate": "BN", "film": "NaScO2", "fit": 1}, "method": "One abrupt interface between two stoichiometric slabs in vacuum, at 0 K, with the film strained to the substrate. Indices are on the axes of each space group's standard setting. Each crystal was relaxed beforehand in r²SCAN+rVV10 in VASP. The learned potential PET-MAD ranked its faces and endings, and with D3 chose the arrangement, and but for magnetic metals and some other magnets set the film's thinning and inner displacements and each slab's far face, which DFT holds as they are. r²SCAN+rVV10 in our DFT code (PAW, 480 eV, dipole correction) relaxed up to 6 Å on each side of the interface, and the same atoms of each slab alone, for up to three pairs of endings. The values are those of the pair with the highest work of separation less the cost of its two cuts, which is the potential's less what the bare slabs gain in DFT. Band edges are those of the unstrained bulk crystals in HSE06, plus any spin–orbit shift from r²SCAN in VASP, lined up by the atoms' potentials in each slab's middle, and followed to the interface along any field there.", "check_against_measurements": {"summary": "The valence offsets were compared with published measurements on 103 pairs, whatever face was measured, and the conduction offsets on 40, many of them derived from measured gaps. They were 0.91 and 0.93 eV off (root mean square). Half of the valence offsets were within 0.38 eV, but 19 missed by over 1 eV, and the worst by 3.9 eV. Sorted afterwards, those with a face that is said to be made neutral by a partly filled plane, or with a warning of a field, did no better than predicting no change, and those with a gap of over 6 eV were about 1.2 eV off. The work and the dipole are unchecked. About a fifth of the library was added after this comparison: most of its magnets, ordered alloys and semimetals, every crystal of over 24 atoms, and those with Pr, Nd or a noble gas.", "properties": {"valence offset": {"bar": "missed, with a mean error in a change of 0.92 eV, against a bar of 0.35 and 1.76 for predicting no change", "least_change_taken_as_resolved": "0.95 eV"}, "conduction offset": {"bar": "missed, with a mean error in a change of 0.70 eV, against a bar of 0.35 and 1.42 for predicting no change", "least_change_taken_as_resolved": "0.95 eV"}}}, "known_limit": "Our DFT code often warns that a k-mesh, which is shifted off Γ, lacks the crystal's symmetry. For 107 bulk crystals with that warning, the HSE06 gaps were within 0.1 eV of VASP's. Its effect on the slabs is untested.", "warnings": ["Nothing tests how far the two crystals would react in time, or whether this interface could be grown. Other faces, endings or oxygen contents can give very different values."], "caution": "Some of these results are doubtful; see the notes after them.", "substrate": {"formula": "BN", "space_group": "P6_3/mmc", "lattice_lengths_A": [2.502, 2.502, 6.471], "face": "(0001)", "cells_in_the_ending": 1, "outer_planes_before_relaxing": "BN, BN at 3.2 Å", "on_the_relaxed_bare_face": "each element's outermost atom lies at a depth of 0.0 Å for B and 0.0 Å for N", "hse06_gap_eV": 5.52, "r2scan_rvv10_gap_without_spin_orbit_coupling_eV": 4.72, "spin_orbit_coupling_included": false, "bare_ionisation_energy_eV": 6.59, "bare_electron_affinity_eV": 1.07}, "film": {"formula": "NaScO2", "space_group": "R-3m", "lattice_lengths_A": [3.155, 3.155, 16.061], "face": "(0001)", "cells_in_the_ending": 2, "outer_planes_before_relaxing": "Na, O₂ at 1.6 Å, Sc₂ at 2.7 Å", "on_the_relaxed_bare_face": "each element's outermost atom lies at a depth of 0.0 Å for Na, 1.2 Å for O and 2.2 Å for Sc", "note": "The lattice lengths are the unstrained crystal's, and the bare levels the strained film's.", "hse06_gap_eV": 5.79, "r2scan_rvv10_gap_without_spin_orbit_coupling_eV": 4.54, "spin_orbit_coupling_included": false, "bare_ionisation_energy_eV": 3.72, "bare_electron_affinity_eV": -2.07}, "fit": "4 cells of NaScO₂(0001) on 7 of BN(0001), with [11-20] along [5-4-10], in 38.0 Å² and 148 atoms; the film is strained by +4.9% and +4.9% in the plane and −2.1% along its normal", "values": {"valence_offset_eV": 3.04, "conduction_offset_eV": 3.31, "work_of_separation_J_per_m2": 0.28, "shortest_distance_across_A": 2.66, "interface_dipole_eV": 0.17, "alignment": "staggered (type II), with the lower conduction edge in BN and the higher valence edge in NaScO₂"}, "standard_errors": {}, "definitions": {"valence_offset_eV": "The film's valence edge less the substrate's.", "conduction_offset_eV": "The film's conduction edge less the substrate's.", "work_of_separation_J_per_m2": "The energy to part the interface into two relaxed slabs, with the film still strained.", "shortest_distance_across_A": "The shortest distance between an atom of the substrate and one of the film.", "interface_dipole_eV": "How far joining raises the film's levels against the substrate's, from where a common vacuum level puts them."}, "search": ["the learned potential PET-MAD, with D3's dispersion, relaxed 32 placings, and has a work of separation of 0.40 J/m² for this one", "BN ends, before relaxing and in one cell of its face, in BN, BN at 3.2 Å", "NaScO₂(0001) is made neutral by a partly filled outer plane, and ends, before relaxing and in 2 cells of its face, in Na, O₂ at 1.6 Å, Sc₂ at 2.7 Å"], "other_endings": [], "bonding": "shortest distance across 2.66 Å (Na–N, the film's atom first); contacts within 1.17 times their covalent radii and 0.7 Å of both atoms' shortest: Na–N 2.6 per nm² at 2.66 Å, Na–B 7.9 per nm² at 2.74–2.92 Å", "structure": {"cell_A": [[-1.251, 6.501, 0.0], [-5.005, -4.334, 0.0], [0.0, 0.0, 53.76]], "symbols": "B N B N B N B N B N B N B N B N B N B N B N B N B N B N B N B N B N B N B N B N B N B N B N B N B N B N B N B N B N B N B N B N B N B N B N B N B N B N B N B N B N B N Na O O Sc Sc O O Na Na O O Sc Sc O O Na Na O O Sc Sc O O Na Na O O Sc Sc O O Na Na O O Sc Sc O O Na Na O O Sc Sc O O Na Na O O Sc Sc O O Na Na O O Sc Sc O O Na", "substrate_atoms": 84, "positions_from_the_learned_potential_A": [[-3.74, -0.72, 7.16], [-2.49, -1.44, 7.16], [-2.51, -1.45, 10.48], [-3.76, -0.73, 10.48], [-3.75, -0.72, 13.85], [-2.5, -1.44, 13.85], [-2.5, -1.44, 17.09], [-3.75, -0.72, 17.09], [-3.75, -0.71, 20.44], [-2.5, -1.43, 20.44], [-2.52, -1.43, 23.77], [-3.77, -0.71, 23.81], [-4.99, 1.44, 7.16], [-3.74, 0.72, 7.16], [-3.76, 0.71, 10.48], [-5.01, 1.44, 10.48], [-5.0, 1.44, 13.85], [-3.75, 0.72, 13.85], [-3.75, 0.72, 17.09], [-5.0, 1.44, 17.09], [-5.0, 1.46, 20.44], [-3.75, 0.73, 20.44], [-3.78, 0.74, 23.77], [-5.03, 1.46, 23.79], [-2.49, 1.44, 7.16], [-1.23, 0.72, 7.16], [-1.26, 0.71, 10.48], [-2.51, 1.44, 10.48], [-2.5, 1.44, 13.85], [-1.25, 0.72, 13.85], [-1.25, 0.72, 17.09], [-2.5, 1.44, 17.09], [-2.5, 1.46, 20.44], [-1.25, 0.73, 20.44], [-1.26, 0.74, 23.76], [-2.52, 1.45, 23.78], [-3.74, 3.61, 7.16], [-2.49, 2.89, 7.16], [-2.51, 2.88, 10.48], [-3.76, 3.6, 10.48], [-3.75, 3.61, 13.85], [-2.5, 2.89, 13.85], [-2.5, 2.89, 17.09], [-3.75, 3.61, 17.09], [-3.75, 3.62, 20.44], [-2.5, 2.9, 20.44], [-2.51, 2.9, 23.76], [-3.77, 3.62, 23.81], [-4.99, -2.89, 7.16], [-4.99, 2.89, 7.16], [-5.01, 2.88, 10.48], [-5.01, -2.9, 10.48], [-5.0, -2.89, 13.85], [-5.0, 2.89, 13.85], [-5.0, 2.89, 17.09], [-5.0, -2.89, 17.09], [-5.0, -2.88, 20.43], [-5.0, 2.9, 20.44], [-5.03, 2.9, 23.8], [-5.02, -2.87, 23.79], [-1.23, 3.61, 7.16], [-4.99, -1.44, 7.16], [-5.01, -1.45, 10.48], [-1.26, 3.6, 10.48], [-1.25, 3.61, 13.85], [-5.0, -1.44, 13.85], [-5.0, -1.44, 17.09], [-1.25, 3.61, 17.09], [-1.25, 3.62, 20.44], [-5.0, -1.43, 20.44], [-5.02, -1.43, 23.82], [-1.27, 3.63, 23.82], [-1.23, -0.72, 7.16], [-1.23, 5.06, 7.16], [-1.26, 5.05, 10.48], [-1.26, -0.73, 10.48], [-1.25, -0.72, 13.85], [-1.25, 5.06, 13.85], [-1.25, 5.06, 17.09], [-1.25, -0.72, 17.09], [-1.25, -0.71, 20.44], [-1.25, 5.07, 20.44], [-1.27, 5.07, 23.81], [-1.27, -0.71, 23.8], [-1.74, 2.06, 46.6], [-4.98, -1.94, 45.23], [-3.0, 3.5, 45.36], [-3.73, 1.67, 44.33], [-1.16, 3.85, 44.2], [-1.83, 2.04, 43.19], [-4.91, 3.13, 43.22], [-3.08, 3.48, 41.68], [-4.93, -1.93, 41.65], [-1.19, 3.85, 40.11], [-3.69, 1.68, 40.11], [-4.94, 3.12, 39.04], [-1.81, 2.04, 39.04], [-3.06, 3.48, 37.97], [-5.56, 1.32, 37.97], [-3.69, 1.68, 36.42], [-1.18, 3.85, 36.42], [-1.81, 2.04, 34.86], [-4.94, 3.12, 34.86], [-4.94, -1.93, 33.8], [-3.06, 3.49, 33.8], [-3.69, 1.68, 32.73], [-1.18, 3.85, 32.73], [-4.95, 3.12, 31.15], [-1.8, 2.04, 31.12], [-3.04, 3.49, 29.65], [-4.96, -1.94, 29.62], [-1.14, 3.85, 28.49], [-3.71, 1.67, 28.62], [-4.9, 3.13, 27.6], [-1.86, 2.02, 27.49], [-3.13, 3.48, 26.27], [-2.36, 5.31, 46.6], [-5.61, 1.31, 45.23], [-2.37, 0.25, 45.36], [-3.1, -1.58, 44.33], [-0.54, 0.6, 44.2], [-2.46, 5.29, 43.19], [-4.28, -0.12, 43.22], [-2.45, 0.23, 41.68], [-5.55, 1.32, 41.65], [-0.56, 0.6, 40.11], [-3.06, -1.57, 40.11], [-4.31, -0.13, 39.04], [-2.44, 5.29, 39.04], [-2.44, 0.23, 37.97], [-4.94, -1.93, 37.97], [-3.06, -1.57, 36.42], [-0.56, 0.6, 36.42], [-2.44, 5.29, 34.86], [-4.31, -0.13, 34.86], [-5.56, 1.32, 33.8], [-2.44, 0.23, 33.8], [-3.06, -1.57, 32.73], [-0.56, 0.6, 32.73], [-4.33, -0.13, 31.15], [-2.43, 5.29, 31.12], [-2.42, 0.23, 29.65], [-5.59, 1.31, 29.62], [-0.51, 0.6, 28.48], [-3.08, -1.57, 28.62], [-4.27, -0.12, 27.6], [-2.49, 5.28, 27.49], [-2.5, 0.22, 26.22]], "relaxed_positions_A": [[-3.74, -0.72, 7.16], [-2.49, -1.44, 7.16], [-2.51, -1.45, 10.48], [-3.76, -0.73, 10.48], [-3.75, -0.72, 13.85], [-2.5, -1.44, 13.85], [-2.5, -1.44, 17.09], [-3.75, -0.72, 17.09], [-3.75, -0.71, 20.41], [-2.5, -1.44, 20.41], [-2.52, -1.43, 23.71], [-3.77, -0.71, 23.73], [-4.99, 1.44, 7.16], [-3.74, 0.72, 7.16], [-3.76, 0.71, 10.48], [-5.01, 1.44, 10.48], [-5.0, 1.44, 13.85], [-3.75, 0.72, 13.85], [-3.75, 0.72, 17.09], [-5.0, 1.44, 17.09], [-5.0, 1.45, 20.41], [-3.75, 0.73, 20.41], [-3.78, 0.74, 23.7], [-5.02, 1.46, 23.71], [-2.49, 1.44, 7.16], [-1.23, 0.72, 7.16], [-1.26, 0.71, 10.48], [-2.51, 1.44, 10.48], [-2.5, 1.44, 13.85], [-1.25, 0.72, 13.85], [-1.25, 0.72, 17.09], [-2.5, 1.44, 17.09], [-2.5, 1.45, 20.41], [-1.25, 0.73, 20.41], [-1.26, 0.74, 23.7], [-2.52, 1.46, 23.71], [-3.74, 3.61, 7.16], [-2.49, 2.89, 7.16], [-2.51, 2.88, 10.48], [-3.76, 3.6, 10.48], [-3.75, 3.61, 13.85], [-2.5, 2.89, 13.85], [-2.5, 2.89, 17.09], [-3.75, 3.61, 17.09], [-3.75, 3.62, 20.41], [-2.5, 2.9, 20.41], [-2.51, 2.9, 23.69], [-3.77, 3.62, 23.73], [-4.99, -2.89, 7.16], [-4.99, 2.89, 7.16], [-5.01, 2.88, 10.48], [-5.01, -2.9, 10.48], [-5.0, -2.89, 13.85], [-5.0, 2.89, 13.85], [-5.0, 2.89, 17.09], [-5.0, -2.89, 17.09], [-5.0, -2.88, 20.41], [-5.0, 2.9, 20.41], [-5.03, 2.9, 23.73], [-5.02, -2.87, 23.71], [-1.23, 3.61, 7.16], [-4.99, -1.44, 7.16], [-5.01, -1.45, 10.48], [-1.26, 3.6, 10.48], [-1.25, 3.61, 13.85], [-5.0, -1.44, 13.85], [-5.0, -1.44, 17.09], [-1.25, 3.61, 17.09], [-1.25, 3.62, 20.41], [-5.0, -1.44, 20.41], [-5.02, -1.43, 23.75], [-1.27, 3.63, 23.73], [-1.23, -0.72, 7.16], [-1.23, 5.06, 7.16], [-1.26, 5.05, 10.48], [-1.26, -0.73, 10.48], [-1.25, -0.72, 13.85], [-1.25, 5.06, 13.85], [-1.25, 5.06, 17.09], [-1.25, -0.72, 17.09], [-1.25, -0.71, 20.41], [-1.25, 5.07, 20.41], [-1.26, 5.07, 23.74], [-1.27, -0.71, 23.72], [-1.74, 2.05, 46.63], [-4.98, -1.94, 45.26], [-3.0, 3.5, 45.38], [-3.73, 1.67, 44.36], [-1.17, 3.85, 44.22], [-1.84, 2.03, 43.21], [-4.91, 3.13, 43.24], [-3.08, 3.48, 41.71], [-4.93, -1.93, 41.67], [-1.19, 3.84, 40.13], [-3.69, 1.68, 40.13], [-4.94, 3.12, 39.06], [-1.81, 2.04, 39.06], [-3.06, 3.48, 38.0], [-5.57, 1.32, 38.0], [-3.69, 1.68, 36.44], [-1.19, 3.84, 36.44], [-1.81, 2.04, 34.89], [-4.94, 3.12, 34.89], [-4.94, -1.93, 33.82], [-3.06, 3.48, 33.82], [-3.69, 1.68, 32.76], [-1.19, 3.84, 32.76], [-4.95, 3.12, 31.21], [-1.8, 2.04, 31.17], [-3.04, 3.49, 29.65], [-4.96, -1.94, 29.61], [-1.13, 3.85, 28.5], [-3.71, 1.67, 28.64], [-4.9, 3.13, 27.59], [-1.87, 2.02, 27.48], [-3.13, 3.47, 26.31], [-2.36, 5.31, 46.63], [-5.61, 1.31, 45.26], [-2.37, 0.25, 45.38], [-3.1, -1.58, 44.36], [-0.54, 0.6, 44.22], [-2.46, 5.28, 43.21], [-4.28, -0.12, 43.24], [-2.45, 0.23, 41.71], [-5.56, 1.32, 41.67], [-0.56, 0.59, 40.13], [-3.06, -1.57, 40.13], [-4.31, -0.13, 39.06], [-2.44, 5.29, 39.06], [-2.44, 0.23, 38.0], [-4.94, -1.94, 38.0], [-3.06, -1.57, 36.44], [-0.56, 0.59, 36.44], [-2.44, 5.29, 34.89], [-4.31, -0.13, 34.89], [-5.57, 1.32, 33.82], [-2.44, 0.23, 33.82], [-3.06, -1.57, 32.76], [-0.56, 0.59, 32.76], [-4.33, -0.13, 31.21], [-2.42, 5.29, 31.17], [-2.42, 0.23, 29.65], [-5.59, 1.31, 29.61], [-0.51, 0.6, 28.5], [-3.08, -1.58, 28.64], [-4.27, -0.12, 27.59], [-2.49, 5.28, 27.48], [-2.5, 0.22, 26.28]], "largest_force_eV_per_A": 0.078}, "notes_on_the_results": {"warnings": ["In the slab of NaScO₂, the elements' potentials have shifted from the bulk's by amounts that differ by 0.58 eV, and their mean places its edges.", "Alone, the slab of NaScO₂ has states deep in its gap, as a face that isn't fully reconstructed does. Its bare levels, the dipole and the work may therefore be far from a real surface's, and so may the line-up where the crystals hardly bond."]}, "run_times": ["structure search with the learned potential PET-MAD and D3 (148 atoms): 528 s on 16 vCPUs (AMD EPYC).", "r²SCAN+rVV10 potentials and edges of a bulk crystal in our DFT code, 2 runs (4 atoms): 3 to 4 s each on 16 vCPUs (AMD EPYC).", "HSE06 band edges of a bulk crystal in our DFT code, 2 runs (4 atoms): 4 to 6 s each on 16 vCPUs (AMD EPYC).", "r²SCAN+rVV10 relaxation of a slab in our DFT code, 3 runs (64 to 148 atoms): 59 to 347 s each on 16 vCPUs (Intel Xeon).", "r²SCAN+rVV10 single point of a slab in our DFT code, 3 runs (64 to 148 atoms): 28 to 146 s each on 16 vCPUs (Intel Xeon)."]}